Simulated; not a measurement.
{"formula": "Y5RuSb2", "space_group": "Pnma", "property": "Bader charges", "method": {"name": "r²SCAN+rVV10, with Bader's analysis of the density", "program": "our DFT code", "known_error": "In our tests on over 100 crystals, our DFT code's and VASP's mean charges of an element differed by 0.01 e in the median, and by about 0.3 e at most, in perchlorates, where our DFT code's match a calculation with all the electrons."}, "notes": ["Sites are numbered by element in the order of the structure's list, and are given only where an element's atoms differ by 0.05 e or more.", "A Bader charge is not an oxidation state: in a salt it's usually smaller, and in an alloy it also counts how the atoms share the space.", "Our own script averages the atoms' charges, and gives any maximum of the density on a bond between two like atoms of a non-metal or metalloid to those atoms.", "Electrons between the atoms, as in an electride, count as an atom's unless the density has a maximum there.", "The values leave out spin–orbit coupling."], "structure": {"cell": {"a": 12.212, "b": 8.889, "c": 7.851}, "sites": [["Y", "4c", 0.0027, 0.25, 0.0446], ["Y", "4c", 0.1954, 0.25, 0.6312], ["Y", "4c", 0.2914, 0.25, 0.1593], ["Y", "8d", 0.0673, 0.5357, 0.3217], ["Ru", "4c", 0.0106, 0.25, 0.4316], ["Sb", "8d", 0.1718, 0.0064, 0.9333]], "relaxed_in": "r²SCAN+rVV10", "starting_structure": "a guess, made by putting other elements into another crystal's structure, and relaxing or resizing it with learned potentials"}, "values": {"mean_charges_e": {"Y": 1.4, "Ru": -2.94, "Sb": -2.04}, "charges_of_unlike_sites_e": {"Y1": 1.33, "Y2": 1.5, "Y3": 1.55, "Y4": 1.32}, "mean_basin_volumes_Å3": {"Y": 18.6, "Ru": 38.1, "Sb": 40.9}}, "ground_state": {"method": "r²SCAN+rVV10", "program": "our DFT code", "energy_above_hull_meV_per_atom": 0, "magnetic_order": "none"}, "run_times": {"this_property": ["Our DFT code, r²SCAN+rVV10 single point with Bader charges (32 atoms, 120 k-points): 82 s on 16 vCPUs (Intel Xeon)."]}}